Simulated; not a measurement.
{"formula": "Gd5In3O", "space_group": "I4/mcm", "property": "orbital make-up of the electronic states", "method": {"name": "r²SCAN, with Löwdin's projections of the states", "program": "our DFT code", "known_error": "In our tests on 61 crystals, our DFT code and VASP agreed within 0.05 eV on a centre and 1 point on a share nine times in ten, but another choice of orbitals often changes a share by 10 to 60% of itself, and typically moves a centre by 0.1 eV, or by 0.3 for an early metal's d and 0.7 for a metal's p."}, "notes": ["Our DFT code projects the states on free atoms' orbitals, made orthogonal by Löwdin's method, and our own script averages over energy, so counts and shares are approximate.", "A shell's centre is the mean energy of the middle 80% of its filled states, over all its element's atoms, and its marks are the means around their 10% and 90% points. Its count includes its share of the bonds, so a formally empty shell has one too.", "What a shell has below the lowest energy that is counted, as in the 2s bands of N, O and F, is left out, so its count can be short.", "r²SCAN puts Gd's filled 4f states about 3 eV too high, and its empty ones too low.", "Energies are from the Fermi level, and states are counted down to −12 eV, or −17 for In 5s. A shell may have gaps between its marks, so its centre is a mean and needn't be a level. Weight in a distant band can pull a mark far out, and the centre too.", "Densities of states are of both spins, and are converged to about 5%, except beside narrow peaks and in dips. Those at the Fermi level are averaged over about 0.1 eV, so beside a steep edge they take in its tail.", "The rest of the states lies in shells that aren't named, such as most elements' outer s, or in no orbital, as between the atoms. Most metals' empty p shells aren't projected on, so their neighbours' counts and shares take in part of that weight.", "The d shell of Gd is wide enough to take in part of the neighbours' states, so its weight in the filled states and at the Fermi level can be too high.", "These states are calculated without spin–orbit coupling, which would split Gd 4f and In 5p.", "The remaining notes are on the crystal's structure and ground state.", "r²SCAN can choose the wrong magnetic order in a metal."], "caution": "The crystal's structure or ground state is in some doubt; see the notes after the results.", "values": {"filled_shells": {"Gd 5d": {"electrons_per_atom": 1.9, "centre_eV": -1.8, "lower_mark_eV": -5.5, "upper_mark_eV": -0.2}, "Gd 4f": {"electrons_per_atom": 7.0, "centre_eV": -5.56, "lower_mark_eV": -5.7, "upper_mark_eV": -5.4}, "In 5s": {"electrons_per_atom": 1.2, "centre_eV": -5.34, "lower_mark_eV": -6.6, "upper_mark_eV": -3.4}, "In 5p": {"electrons_per_atom": 2.4, "centre_eV": -1.28, "lower_mark_eV": -3.3, "upper_mark_eV": -0.3}, "O 2p": {"electrons_per_atom": 4.7, "centre_eV": -5.52, "lower_mark_eV": -6.2, "upper_mark_eV": -4.6}}, "states_at_the_fermi_level_per_eV_per_atom": 0.59, "mean_states_per_eV_per_atom_in_ranges_from_the_fermi_level": {"−1.5 to 0 eV": 0.82, "−0.3 to 0 eV": 0.8, "0 to 0.3 eV": 0.45, "0 to 1.5 eV": 1.35}, "shares_at_the_fermi_level_percent": {"Gd 5d": 63, "In 5p": 29, "Gd 4f": 2, "In 5s": 1, "the rest": 4}, "states_at_the_fermi_level_per_eV_per_atom_of_its_element": {"Gd 5d": 0.68, "Gd 4f": 0.024, "In 5s": 0.018, "In 5p": 0.52, "O 2p": 0.02}}, "structure": {"cell": {"a": 8.217, "c": 14.377}, "sites": [["Gd", "4c", 0, 0, 0], ["Gd", "16l", 0.1541, 0.6541, 0.155], ["In", "4a", 0, 0, 0.25], ["In", "8h", 0.3677, 0.8677, 0], ["O", "4b", 0, 0.5, 0.25]], "relaxed_in": "r²SCAN", "starting_structure": "a guess, made by putting other elements into another crystal's structure, and relaxing or resizing it with learned potentials"}, "ground_state": {"method": "r²SCAN", "program": "our DFT code", "energy_above_hull_meV_per_atom": 0, "magnetic_order": "antiferromagnetic"}, "notes_on_the_results": {"notes": ["Within 1.5 eV of the Fermi level the density of states, per eV and atom and averaged over about 0.1 eV, is highest (8.64) at the upper end of that range. Within 1.5 eV of the Fermi level it is lowest (0.43) at +0.15 eV.", "The remaining notes are on the crystal's structure and ground state.", "In its magnetic order, a distortion shifts atoms by up to 0.01 Å, which is averaged out in the structure that is given."]}, "run_times": {"this_property": ["Our DFT code, r²SCAN single point with density of states (36 atoms, 75 k-points, 320-point k-mesh for the density of states, spin-polarised): 14 min on 16 vCPUs (AMD EPYC)."]}}